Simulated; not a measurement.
{"formula": "Pd2As2O7", "space_group": "C2/c", "property": "Bader charges", "method": {"name": "r²SCAN, with Bader's analysis of the density", "program": "our DFT code", "known_error": "In our tests on over 100 crystals, our DFT code's and VASP's mean charges of an element differed by 0.01 e in the median, and by about 0.3 e at most, in perchlorates, where our DFT code's match a calculation with all the electrons."}, "notes": ["Sites are numbered by element in the order of the structure's list, and are given only where an element's atoms differ by 0.05 e or more.", "A Bader charge is not an oxidation state: in a salt it's usually smaller, and in an alloy it also counts how the atoms share the space.", "Our own script averages the atoms' charges, and gives any maximum of the density on a bond between two like atoms of a non-metal or metalloid to those atoms.", "The remaining notes are on the crystal's structure and ground state.", "In our tests on compounds of Rh, Ir, Pd, Pt or Au with oxygen or a halogen, the gap in r²SCAN was typically 30 to 50% narrower than HSE06's, which may itself be too wide."], "values": {"mean_charges_e": {"Pd": 1.03, "As": 2.79, "O": -1.09}, "charges_of_unlike_sites_e": {"Pd1": 1.01, "Pd2": 1.06, "O1": -1.19, "O2": -1.06, "O3": -1.09, "O4": -1.08}, "mean_basin_volumes_Å3": {"Pd": 17.4, "As": 7.6, "O": 14.1}}, "structure": {"cell": {"a": 13.492, "b": 5.304, "c": 8.381, "beta": 97.05}, "sites": [["Pd", "4a", 0, 0, 0], ["Pd", "4c", 0.25, 0.25, 0], ["As", "8f", 0.1136, 0.3854, 0.266], ["O", "4e", 0, 0.5507, 0.25], ["O", "8f", 0.1101, 0.2593, 0.0751], ["O", "8f", 0.1147, 0.1767, 0.4152], ["O", "8f", 0.2016, 0.394, 0.7838]], "relaxed_in": "r²SCAN", "starting_structure": "a guess, made by putting other elements into another crystal's structure, and relaxing or resizing it with learned potentials"}, "ground_state": {"method": "r²SCAN", "program": "our DFT code", "energy_above_hull_meV_per_atom": 52, "magnetic_order": "none"}, "run_times": {"this_property": ["Our DFT code, r²SCAN single point with Bader charges (22 atoms, 162 k-points): 16 s on 16 vCPUs (AMD EPYC)."]}}